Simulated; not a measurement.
{"material": "Pnma Pt₂Ge₃(100) on P6₃mc AlN(10-10)", "family": "metals on semiconductors and insulators", "design": {"substrate": "AlN", "film": "Pt2Ge3", "fit": 1}, "method": "One abrupt interface between two stoichiometric slabs in vacuum, at 0 K, with the film strained to the substrate. Indices are on the axes of each space group's standard setting. Each crystal was relaxed beforehand in r²SCAN+rVV10 in VASP. The learned potential PET-MAD ranked its faces and endings, and with D3 chose the arrangement, and but for magnetic metals and some other magnets set the film's thinning and inner displacements and each slab's far face, which DFT holds as they are. r²SCAN+rVV10 in our DFT code (PAW, 480 eV, dipole correction) relaxed up to 6 Å on each side of the interface, and the same atoms of each slab alone, for up to three pairs of endings. The values are those of the pair with the highest work of separation less the cost of its two cuts, which is the potential's less what the bare slabs gain in DFT. That pair's bare film is then compared, by its shape, with a table, made once beforehand, of the substrates that this library's calculations relaxed for the same cut of its face. Here the most like of them lies clearly above the lowest in a cell that tiles this one, of those with no more paired anions. So the film is also started from that lowest slab, strained to fit, and relaxed and run in the same way as the search's. It ends 0.23 J/m² lower, so the work of separation, the film's bare levels and the dipole are that film's. Band edges are those of the unstrained bulk crystals in HSE06, plus any spin–orbit shift, lined up by the atoms' potentials in each slab's middle, and followed to the interface along any field there.", "check_against_measurements": {"summary": "The barriers were compared with published measurements on 249 pairs, whatever face was measured and with a pair's two barriers related by its measured gap, and were 0.45 eV off for electrons and 0.53 for holes (root mean square), with the largest misses on wide gaps. Their differences between two substrates under one metal beat predicting none, though for electrons only narrowly without the gaps of over 5 eV, but those between two metals on one substrate didn't: they were 0.44 eV off against 0.38, though 70% of those measured at 0.2 eV or more had the right sign. The works were compared with those of 62 pairs, mostly from liquid drops on ceramics or glass and then raised by 28% (the median by which the solid metals' calculated surface energies exceed their liquids' measured surface tensions), and were 0.76 J/m² too high on average, most of all on nitrides, SiC and diamond, and their differences were worse than predicting none (1.04 against 0.54 J/m²). The dipole is unchecked. Where two metals' barriers were calculated to differ by 0.65 eV or more, the measured difference was typically a third of that, so a ranking of metals is the calculation's, and may not hold in real contacts. The 25 electron barriers that were calculated at 0.6 eV or less, with 1.5 eV or more for holes, were 0.5 eV too low on average. About a fifth of the library was added after this comparison: most of its magnets, ordered alloys and semimetals, every crystal of over 24 atoms, and those with Pr, Nd or a noble gas. Eleven electron barriers with those metals, seven of them Cr's, were then 0.77 eV off, or 0.43 without Cr on BN, which was 2.2 eV too low. Three more were stopped unfinished.", "properties": {"electron barrier": {"bar": "missed, with an error in a change of substrate of 0.63 eV, against a bar of 0.40 and 1.31 for predicting no change", "least_change_taken_as_resolved": "0.65 eV"}, "hole barrier": {"bar": "missed, with an error in a change of substrate of 0.80 eV, against a bar of 0.40 and 1.71 for predicting no change", "least_change_taken_as_resolved": "0.8 eV"}}, "failed": {"a barrier's change between two metals on one substrate": "an error of 0.44 eV, against a bar of 0.40 and 0.38 for predicting no change", "work of separation": "an error in a change of 1.04 J/m², against a bar of 0.45 and 0.54 for predicting no change"}}, "known_limit": "Against measurements of liquid metals on crystals with a gap, this method's works of separation did worse than predicting no change. They are those of ideal, clean faces, and can be many times the measured ones, above all on diamond, SiC and nitrides.", "warnings": ["Nothing tests how far the two crystals would react in time, or whether this interface could be grown. Other faces, endings or oxygen contents can give very different values."], "caution": "Some of these results are doubtful; see the notes after them.", "substrate": {"formula": "AlN", "space_group": "P6_3mc", "lattice_lengths_A": [3.102, 3.102, 4.972], "face": "(10-10)", "cells_in_the_ending": 1, "outer_planes_before_relaxing": "AlN, AlN at 0.9 Å, AlN at 2.7 Å", "on_the_relaxed_bare_face": "each element's outermost atom lies at a depth of 0.0 Å for N and 0.2 Å for Al", "hse06_gap_eV": 5.64, "r2scan_rvv10_gap_without_spin_orbit_coupling_eV": 4.88, "spin_orbit_coupling_included": false, "bare_ionisation_energy_eV": 6.85, "bare_electron_affinity_eV": 1.21}, "film": {"formula": "Pt2Ge3", "space_group": "Pnma", "lattice_lengths_A": [16.372, 3.434, 6.205], "face": "(100)", "cells_in_the_ending": 1, "outer_planes_before_relaxing": "Pt, Ge at 1.0 Å, Ge at 1.6 Å, Pt at 2.6 Å", "on_the_relaxed_bare_face": "each element's outermost atom lies at a depth of 0.0 Å for Ge and 0.9 Å for Pt", "note": "The lattice lengths are the unstrained crystal's, and the bare levels the strained film's.", "bare_work_function_eV": 4.61}, "fit": "3 cells of Pt₂Ge₃(100) on 4 of AlN(10-10), with [001] along [1-210], in 61.7 Å² and 172 atoms; the film is strained by +0.0% and −3.5% in the plane and +2.0% along its normal", "values": {"electron_barrier_eV": 3.12, "hole_barrier_eV": 2.52, "work_of_separation_J_per_m2": 1.55, "shortest_distance_across_A": 2.09, "interface_dipole_eV": 0.28}, "standard_errors": {}, "definitions": {"electron_barrier_eV": "The substrate's conduction edge less the Fermi level.", "hole_barrier_eV": "The Fermi level less the substrate's valence edge.", "work_of_separation_J_per_m2": "The energy to part the interface into two relaxed slabs, with the film still strained.", "shortest_distance_across_A": "The shortest distance between an atom of the substrate and one of the film.", "interface_dipole_eV": "How far joining raises the film's levels against the substrate's, from where a common vacuum level puts them."}, "search": ["the learned potential PET-MAD, with D3's dispersion, relaxed 32 placings of 2 pairs of endings, and has a work of separation of 1.82 J/m² for this one, against its own bare slabs", "AlN ends, before relaxing and in one cell of its face, in AlN, AlN at 0.9 Å, AlN at 2.7 Å", "Pt₂Ge₃ ends, before relaxing and in one cell of its face, in Pt, Ge at 1.0 Å, Ge at 1.6 Å, Pt at 2.6 Å"], "other_endings": ["with Pt₂Ge₃ ending in Ge, Ge at 0.7 Å, Pt₂ at 1.8 Å, Ge at 3.0 Å, the search's own cells rank 0.07 J/m² behind in the same DFT, and that pair was taken no further"], "bonding": "shortest distance across 2.09 Å (Pt–N, the film's atom first); contacts within 1.17 times their covalent radii and 0.7 Å of both atoms' shortest: Pt–N 3.2 per nm² at 2.09–2.25 Å, Ge–N 3.2 per nm² at 2.12–2.15 Å, Pt–Al 4.9 per nm² at 2.49–2.59 Å, Ge–Al 3.2 per nm² at 2.59–2.61 Å", "structure": {"cell_A": [[6.203, 0.0, 0.0], [0.0, 9.944, 0.0], [0.0, 0.0, 48.0]], "symbols": "Al N Al N Al N Al N Al N Al N Al N Al N Al N Al N Al N Al N Al N Al N Al N Al N Al N Al N Al N Al N Al N Al N Al N Al N Al N Al N Al N Al N Al N Al N Al N Al N Al N Al N Al N Al N Al N Al N Al N Al N Al N Al N Al N Al N Al N Al N Al N Al N Al N Al N Al N Al N Al N Al N Al N Al N Ge Ge Pt Pt Ge Ge Pt Ge Ge Pt Ge Ge Pt Pt Ge Ge Pt Ge Ge Pt Ge Ge Pt Pt Ge Ge Pt Ge Ge Pt Ge Ge Pt Pt Ge Ge Pt Ge Ge Pt Ge Ge Pt Pt Ge Ge Pt Ge Ge Pt Ge Ge Pt Pt Ge Ge Pt Ge Ge Pt", "substrate_atoms": 112, "positions_from_the_learned_potential_A": [[3.1, 4.84, 7.06], [3.1, 3.09, 6.86], [1.55, 2.5, 7.63], [1.55, 0.6, 7.69], [1.55, 4.95, 9.54], [1.55, 3.06, 9.5], [6.2, 2.49, 10.38], [6.2, 0.59, 10.39], [3.1, 4.96, 12.18], [3.1, 3.07, 12.18], [1.55, 2.48, 13.08], [1.55, 0.58, 13.08], [1.55, 4.96, 14.87], [1.55, 3.07, 14.87], [0.0, 2.48, 15.76], [0.0, 0.58, 15.76], [3.1, 4.96, 17.55], [3.1, 3.07, 17.55], [1.55, 2.48, 18.45], [1.55, 0.58, 18.45], [1.56, 4.97, 20.25], [1.56, 3.07, 20.26], [6.2, 2.48, 21.11], [6.2, 0.6, 21.11], [3.13, 4.96, 22.99], [3.11, 3.06, 23.03], [1.51, 2.42, 23.85], [1.55, 0.56, 23.76], [3.1, 9.81, 7.06], [3.1, 8.06, 6.86], [1.55, 7.48, 7.63], [1.55, 5.58, 7.69], [1.55, 9.92, 9.54], [1.55, 8.04, 9.5], [6.2, 7.46, 10.38], [6.2, 5.56, 10.39], [3.1, 9.94, 12.18], [3.1, 8.04, 12.18], [1.55, 7.45, 13.08], [1.55, 5.55, 13.08], [1.55, 9.94, 14.87], [1.55, 8.04, 14.87], [0.0, 7.45, 15.76], [0.0, 5.55, 15.76], [3.1, 9.94, 17.55], [3.1, 8.04, 17.55], [1.55, 7.45, 18.45], [1.55, 5.55, 18.45], [1.56, 0.0, 20.24], [1.56, 8.04, 20.24], [6.19, 7.43, 21.07], [6.18, 5.54, 21.13], [3.12, 0.01, 22.95], [3.13, 8.07, 22.88], [1.54, 7.5, 23.6], [1.54, 5.64, 23.58], [6.2, 4.84, 7.06], [6.2, 3.09, 6.86], [4.65, 2.5, 7.63], [4.65, 0.6, 7.69], [4.65, 4.95, 9.54], [4.65, 3.06, 9.5], [3.1, 2.49, 10.38], [3.1, 0.59, 10.39], [6.2, 4.96, 12.18], [6.2, 3.07, 12.18], [4.65, 2.48, 13.08], [4.65, 0.58, 13.08], [4.65, 4.96, 14.87], [4.65, 3.07, 14.87], [3.1, 2.48, 15.76], [3.1, 0.58, 15.76], [6.2, 4.96, 17.55], [6.2, 3.07, 17.55], [4.65, 2.48, 18.45], [4.65, 0.58, 18.45], [4.65, 4.95, 20.23], [4.64, 3.06, 20.25], [3.1, 2.49, 21.16], [3.11, 0.6, 21.15], [6.17, 4.96, 22.94], [6.18, 3.07, 22.92], [4.68, 2.41, 23.85], [4.69, 0.54, 23.86], [6.2, 9.81, 7.06], [6.2, 8.06, 6.86], [4.65, 7.48, 7.63], [4.65, 5.58, 7.69], [4.65, 9.92, 9.54], [4.65, 8.04, 9.5], [3.1, 7.46, 10.38], [3.1, 5.56, 10.39], [6.2, 9.94, 12.18], [6.2, 8.04, 12.18], [4.65, 7.45, 13.08], [4.65, 5.55, 13.08], [4.65, 9.94, 14.87], [4.65, 8.04, 14.87], [3.1, 7.45, 15.76], [3.1, 5.55, 15.76], [6.2, 9.94, 17.55], [6.2, 8.04, 17.55], [4.65, 7.45, 18.45], [4.65, 5.55, 18.45], [4.65, 0.0, 20.23], [4.65, 8.05, 20.22], [3.12, 7.43, 21.09], [3.13, 5.54, 21.17], [0.01, 0.01, 22.88], [6.17, 8.07, 22.83], [4.67, 7.49, 23.73], [4.66, 5.62, 23.95], [3.34, 9.17, 41.14], [0.17, 7.51, 40.52], [4.05, 7.51, 39.32], [1.63, 9.17, 39.2], [5.6, 9.17, 38.15], [2.33, 7.51, 37.4], [4.68, 7.51, 36.42], [0.76, 7.51, 35.45], [3.87, 9.16, 34.77], [1.58, 9.18, 33.78], [5.43, 9.2, 32.82], [2.5, 7.53, 32.11], [4.75, 7.53, 31.05], [0.97, 9.22, 30.82], [3.21, 9.18, 29.71], [0.17, 7.54, 29.1], [4.03, 7.46, 28.12], [1.72, 7.63, 27.26], [4.99, 9.37, 25.6], [1.33, 9.26, 25.6], [3.34, 2.54, 41.14], [0.17, 0.88, 40.52], [4.05, 0.88, 39.32], [1.63, 2.54, 39.2], [5.6, 2.54, 38.15], [2.33, 0.88, 37.4], [4.68, 0.88, 36.42], [0.76, 0.88, 35.45], [3.87, 2.53, 34.77], [1.58, 2.55, 33.78], [5.43, 2.57, 32.82], [2.5, 0.9, 32.11], [4.75, 0.9, 31.05], [0.99, 2.5, 30.78], [3.28, 2.41, 29.52], [0.08, 0.8, 29.0], [3.96, 0.49, 27.66], [1.52, 1.25, 26.99], [4.39, 2.51, 26.4], [0.49, 3.22, 25.99], [3.34, 5.85, 41.14], [0.17, 4.19, 40.52], [4.05, 4.2, 39.32], [1.63, 5.85, 39.2], [5.6, 5.85, 38.15], [2.33, 4.2, 37.4], [4.68, 4.19, 36.42], [0.76, 4.19, 35.45], [3.87, 5.85, 34.77], [1.58, 5.86, 33.78], [5.43, 5.88, 32.82], [2.5, 4.21, 32.11], [4.75, 4.22, 31.05], [0.98, 5.92, 30.88], [3.25, 5.88, 29.82], [0.31, 4.22, 29.16], [4.28, 4.38, 28.03], [1.96, 4.53, 27.41], [5.1, 5.82, 26.03], [1.31, 5.95, 25.63]], "relaxed_positions_A": [[3.1, 4.84, 7.06], [3.1, 3.09, 6.86], [1.55, 2.5, 7.63], [1.55, 0.6, 7.69], [1.55, 4.95, 9.54], [1.55, 3.06, 9.5], [6.2, 2.49, 10.38], [6.2, 0.59, 10.39], [3.1, 4.96, 12.18], [3.1, 3.07, 12.18], [1.55, 2.48, 13.08], [1.55, 0.58, 13.08], [1.55, 4.96, 14.87], [1.55, 3.07, 14.87], [0.0, 2.48, 15.76], [0.0, 0.58, 15.76], [3.1, 4.96, 17.55], [3.1, 3.07, 17.55], [1.55, 2.48, 18.45], [1.55, 0.58, 18.45], [1.55, 4.97, 20.27], [1.55, 3.07, 20.26], [6.19, 2.49, 21.13], [6.2, 0.6, 21.12], [3.12, 4.97, 23.02], [3.09, 3.07, 23.03], [1.49, 2.43, 23.88], [1.55, 0.57, 23.77], [3.1, 9.81, 7.06], [3.1, 8.06, 6.86], [1.55, 7.48, 7.63], [1.55, 5.58, 7.69], [1.55, 9.92, 9.54], [1.55, 8.04, 9.5], [6.2, 7.46, 10.38], [6.2, 5.56, 10.39], [3.1, 9.94, 12.18], [3.1, 8.04, 12.18], [1.55, 7.45, 13.08], [1.55, 5.55, 13.08], [1.55, 9.94, 14.87], [1.55, 8.04, 14.87], [0.0, 7.45, 15.76], [0.0, 5.55, 15.76], [3.1, 9.94, 17.55], [3.1, 8.04, 17.55], [1.55, 7.45, 18.45], [1.55, 5.55, 18.45], [1.56, 0.0, 20.25], [1.56, 8.04, 20.23], [6.19, 7.44, 21.08], [6.17, 5.54, 21.14], [3.12, 0.02, 22.96], [3.14, 8.08, 22.87], [1.54, 7.52, 23.64], [1.53, 5.67, 23.57], [6.2, 4.84, 7.06], [6.2, 3.09, 6.86], [4.65, 2.5, 7.63], [4.65, 0.6, 7.69], [4.65, 4.95, 9.54], [4.65, 3.06, 9.5], [3.1, 2.49, 10.38], [3.1, 0.59, 10.39], [6.2, 4.96, 12.18], [6.2, 3.07, 12.18], [4.65, 2.48, 13.08], [4.65, 0.58, 13.08], [4.65, 4.96, 14.87], [4.65, 3.07, 14.87], [3.1, 2.48, 15.76], [3.1, 0.58, 15.76], [6.2, 4.96, 17.55], [6.2, 3.07, 17.55], [4.65, 2.48, 18.45], [4.65, 0.58, 18.45], [4.64, 4.95, 20.24], [4.64, 3.06, 20.25], [3.09, 2.49, 21.18], [3.11, 0.6, 21.15], [6.16, 4.97, 22.96], [6.16, 3.08, 22.94], [4.66, 2.41, 23.88], [4.68, 0.55, 23.87], [6.2, 9.81, 7.06], [6.2, 8.06, 6.86], [4.65, 7.48, 7.63], [4.65, 5.58, 7.69], [4.65, 9.92, 9.54], [4.65, 8.04, 9.5], [3.1, 7.46, 10.38], [3.1, 5.56, 10.39], [6.2, 9.94, 12.18], [6.2, 8.04, 12.18], [4.65, 7.45, 13.08], [4.65, 5.55, 13.08], [4.65, 9.94, 14.87], [4.65, 8.04, 14.87], [3.1, 7.45, 15.76], [3.1, 5.55, 15.76], [6.2, 9.94, 17.55], [6.2, 8.04, 17.55], [4.65, 7.45, 18.45], [4.65, 5.55, 18.45], [4.65, 0.01, 20.24], [4.65, 8.05, 20.21], [3.12, 7.44, 21.11], [3.13, 5.54, 21.17], [0.01, 0.01, 22.9], [6.17, 8.08, 22.82], [4.67, 7.52, 23.77], [4.65, 5.64, 23.98], [3.35, 9.13, 41.15], [0.17, 7.47, 40.54], [4.06, 7.47, 39.33], [1.64, 9.13, 39.21], [5.61, 9.13, 38.16], [2.34, 7.47, 37.42], [4.69, 7.47, 36.44], [0.77, 7.47, 35.46], [3.88, 9.13, 34.79], [1.59, 9.14, 33.8], [5.44, 9.16, 32.84], [2.51, 7.49, 32.13], [4.76, 7.49, 31.07], [0.97, 9.19, 30.84], [3.22, 9.15, 29.73], [0.2, 7.51, 29.12], [4.06, 7.42, 28.14], [1.76, 7.62, 27.27], [5.01, 9.34, 25.62], [1.35, 9.21, 25.59], [3.35, 2.5, 41.15], [0.17, 0.84, 40.54], [4.06, 0.85, 39.33], [1.64, 2.5, 39.21], [5.61, 2.5, 38.16], [2.34, 0.85, 37.42], [4.69, 0.84, 36.44], [0.77, 0.84, 35.46], [3.88, 2.5, 34.79], [1.59, 2.51, 33.8], [5.44, 2.53, 32.84], [2.51, 0.86, 32.13], [4.76, 0.86, 31.07], [0.99, 2.47, 30.83], [3.28, 2.4, 29.6], [0.1, 0.78, 29.03], [3.95, 0.44, 27.64], [1.52, 1.19, 27.01], [4.45, 2.48, 26.45], [0.54, 3.22, 26.04], [3.35, 5.81, 41.15], [0.17, 4.16, 40.54], [4.06, 4.16, 39.33], [1.64, 5.82, 39.21], [5.61, 5.81, 38.16], [2.34, 4.16, 37.42], [4.69, 4.16, 36.44], [0.77, 4.16, 35.46], [3.88, 5.81, 34.79], [1.59, 5.83, 33.8], [5.44, 5.85, 32.84], [2.51, 4.18, 32.13], [4.76, 4.18, 31.07], [0.98, 5.88, 30.9], [3.24, 5.85, 29.84], [0.34, 4.17, 29.18], [4.3, 4.33, 28.07], [2.01, 4.51, 27.44], [5.15, 5.73, 26.07], [1.37, 5.91, 25.64]], "largest_force_eV_per_A": 0.056}, "notes_on_the_results": {"warnings": ["Alone, the slab of Pt₂Ge₃ has rearranged, moving an atom of Ge by 2.2 Å. Its bare levels are that slab's, and the work is measured against it.", "The joined cell is the search's own, and wasn't started again from the lower bare film, so it may not be the lowest. A lower one would have a higher work, and could have another line-up and dipole.", "The comparison with measurements had each search's own bare slabs and joined cell, so it doesn't test a work that is found this way."]}, "run_times": ["structure search with the learned potential PET-MAD and D3 (172 atoms): 292 s on 16 vCPUs (Intel Xeon).", "r²SCAN+rVV10 potentials and edges of a bulk crystal in our DFT code (4 atoms): 4 s on 16 vCPUs (AMD EPYC).", "HSE06 band edges of a bulk crystal in our DFT code (4 atoms): 8 s on 16 vCPUs (Intel Xeon).", "r²SCAN+rVV10 relaxation of a slab in our DFT code, 5 runs (60 to 172 atoms): 54 to 676 s each on 16 vCPUs (AMD EPYC, Intel Xeon).", "r²SCAN+rVV10 single point of a slab in our DFT code, 5 runs (60 to 172 atoms): 97 to 465 s each on 16 vCPUs (AMD EPYC).", "r²SCAN+rVV10 relaxation of the film that starts from the table's slab in our DFT code (60 atoms): 250 s on 16 vCPUs (Intel Xeon).", "r²SCAN+rVV10 single point of the film that starts from the table's slab in our DFT code (60 atoms): 860 s on 16 vCPUs (Intel Xeon).", "HSE06 band edges of AlN, at listed points and over the zone, in our DFT code (4 atoms): 10 s on 16 vCPUs (AMD EPYC)."]}